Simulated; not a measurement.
{"formula": "Ca4MgPt", "space_group": "F-43m", "property": "plasma frequency and Fermi velocity", "method": {"name": "r²SCAN", "program": "The DFT code and BoltzTraP2 26.3.1", "known_error": "In our tests on 28 metals, its plasma frequencies missed the measured ones by 13% in the median and were mostly too high, most of all in the magnets Fe and FeSn, at 1.7 and 2.6 times the measured."}, "notes": ["BoltzTraP2 interpolated the bands from 195 irreducible k-points. The sums over the Fermi surface are at 300 K, without spin–orbit coupling. The plasma frequency is Drude's, unscreened. All electrons are taken to have one mean free path λ, which isn't calculated. Correlations that make electrons heavier are left out."], "values": {"plasma_frequency_eV": 2.42, "rms_fermi_velocity_1e5_m_per_s": 3.18, "resistivity_times_mean_free_path_1e-16_ohm_m2": 28.7}, "structure": {"cell": {"a": 14.392}, "sites": [["Ca", "16e", 0.0928, 0.0928, 0.0928], ["Ca", "24f", 0.3037, 0, 0], ["Ca", "24g", 0.5583, 0.25, 0.25], ["Mg", "16e", 0.3273, 0.3273, 0.3273], ["Pt", "16e", 0.8887, 0.8887, 0.8887]], "relaxed_in": "r²SCAN", "starting_structure": "a guess, made by putting other elements into another crystal's structure, and relaxing or resizing it with learned potentials"}, "ground_state": {"method": "r²SCAN", "program": "dft", "energy_above_hull_meV_per_atom": 9, "magnetic_order": "none"}, "notes_on_the_results": {"notes": ["On their own k-mesh, these sums have 0.69 states per eV and atom at the Fermi level."]}, "run_times": {"this_property": ["r²SCAN single point with band energies, 9 runs (24 atoms, 4×4×4 k-mesh): from 12 s (bands at 10 k-points) to 5.8 min (bands at 320 k-points) on 16 vCPUs, summing to 18 min.", "BoltzTraP2, band interpolation and Boltzmann transport, 5 runs (24 atoms, 12 bands): from 5 s (10 irreducible k-points) to 8 s (195 irreducible k-points) on 4 vCPUs (AMD EPYC), summing to 28 s.", "Together these used 4.9 vCPU-hours."]}}